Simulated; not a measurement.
{"film": "amorphous In–Ga oxide (In:Ga = 2:1)", "defect": "one F in place of an O", "series": "F atoms in place of O in amorphous In–Ga oxide (In:Ga = 2:1), from site to site", "method": "Plane-wave PAW DFT in our DFT code, at the one k-point (¼, ¼, ¼) and at the film's own fixed lattice. r²SCAN found the structures, with the middle of a smooth cutoff at 330 eV in the searches and then at 540 eV. HSE06, DD-PBE0 and HISS are single points at those structures, at 510 eV. DD-PBE0 has 1/ε∞ = 0.259 of exact exchange, by the film's calculated ε∞, and HISS is a double range-separated hybrid. An even number of electrons was relaxed without spin, and then tested for a lower magnetic state in r²SCAN, but not in the hybrids. \"HSE06, relaxed\" is no single point, but has each structure converged again in HSE06. At each charge DFT relaxed starting structures about the site. Where a first round of those gave a form of the wanted sort, with an even number of electrons, a learned potential proposed more. The lowest form of that sort was taken, which needn't be the lowest in the cell. Where hops were searched, it then settled, step by step, into any lower minimum that it reaches with its charge kept, either over less than 0.2 eV or, if that minimum is no hop away, by a way no higher than its lowest hop. The film wasn't annealed about it. At +1 it's the ion F⁻ at the chosen O's site, or within 2.5 Å of it. At −1, r²SCAN searched for a form that traps two further electrons on metals, of which one lies within 4.2 Å of that site or of the ion. Where there is none, or the level (+1/−1) lies over the conduction edge, it's a shallow donor as far as this search shows, and any such trap is at most metastable. Its starts had the ion at or beside its site, so that form and level are for an ion that has had no time to diffuse away. Parting into a neutral vacancy and a distant ion is often lower, and is estimated apart, where both were calculated. That adds the vacancy's formation energy to that of the added ion that is its cell's lowest in r²SCAN, with no interaction or barrier. Charge 0 wasn't searched, since all three traps of one electron that we tested gave it to the band in a larger cell. A hop moves the defect by over 1.5 Å, or changes which anions are bonded to each other. It keeps its charge all the way, and in r²SCAN has a barrier back of at least 0.15 eV. Ways on which the charge leaves for a band weren't aimed at, and don't count. A move of under 2.5 Å counts only if the ion both loses a metal and gains one. Changing places with an O was hardly searched. A hop may only cross the void that it's in, and leaving that can take several times as much, so the lowest doesn't show how mobile it is. Its hops were aimed at places between the film's atoms. Most leave its own site vacant, though an O may move in. Those by way of a second vacancy, which may be far lower, weren't searched. A hop's barrier is r²SCAN's highest saddle over the start, with no zero-point energy or correction for images. Where it has several, those within 0.1 eV of that one were tested too, and some lower ones, as where its prefactor is large. Its rate adds the waiting time over any of them that lengthens the wait by a quarter or more in some method. An untested one may still be the slowest. A rate is along that one way, and counts no time in any minimum but the start. A hop's end may fall further. A single hop may be undone, so these aren't the activation energies of diffusion. Climbing-image nudged elastic bands (NEBs) ran towards the likeliest neighbouring minima. A saddle was sought at each hump, and any that converged was relaxed down both sides, until saddles, or NEBs with no hump, joined the two ends, or a few rounds had run. The lowest hops found are given, with each sort of end in turn. Rates are from harmonic transition-state theory with quantum modes and no thermal expansion, times Skodje and Truhlar's tunnelling factor for a parabolic barrier. A prefactor is one saddle's rate divided by exp(−barrier/kT), so it includes the zero-point energy, which the barrier leaves out. Every method's rate has r²SCAN's prefactor, in which any other mode within 15 cm⁻¹ of zero counts as 15. The modes are the whole cell's, at the lower cutoff. Structures and charges are r²SCAN's. A way that was still unjoined after a few rounds of NEBs was dropped, unless those put it under every joined hop, in which case more were run. In, Ga and Zn count as bonded to O, F or N within 2.65, 2.35 and 2.5 Å, and to Cl within 0.35 more. Two anions are bonded within 2.1 Å, or 2.3 with Cl. A metal's count of O leaves out an added O₂. Its bond to O is broken or made if it passes that length by 0.15 Å on both sides.", "film's_making": "The film is modelled by 8 cubic, periodic and stoichiometric cells of 180 atoms, with no surface and no hydrogen of their own. A learned potential cooled each from a melt, at 10 K/ps from 1,900 to 700 K, at no pressure. r²SCAN relaxed the cells to zero pressure, though a cube keeps a shear stress of about 1 GPa, and aged them: it put a vacancy (neutral, and +2) or a proton at each O, or a hydride beside each metal atom, relaxed, undid that and relaxed again, and kept any form that was over 0.04 eV lower with no O–O or metal–metal bond. A wider search can still find lower ones. A sputtered or ALD film isn't made so, and its structure may differ.", "known_errors": "At 14 sites of seven such defects in two compositions, r²SCAN's search was repeated with about twice the starts and paths. Two, of F and Cl in an O's place, found lower starts and hadn't ended. Of the others' 14 lowest barriers, eight stayed within 0.05 eV, and six fell, by 3 to 23%, so a lower hop is often missed. Converged again in cells four times as large, in r²SCAN at the lower cutoff, 13 barriers moved by 0.06 eV (root mean square; 4% of their mean), and one of them by about 20%. Another, which moves 26 atoms, didn't converge there. At the same structures, 94 r²SCAN barriers, none of them O₂'s, differed in VASP by 0.05 eV (root mean square; 4% of their mean), and the oxide ion's by 9%. Against the RPA at the same structures, 131 barriers of F, Cl, N₂ and the oxide ion differed by 8% in r²SCAN, 4% in HSE06, 5% in DD-PBE0 and 14% in HISS (root mean squares, over their mean of 1.3 eV). These defects' prefactors weren't tested, and nor was the harmonic approximation.", "lab_check": "We know of no measured barrier or rate that is surely this defect's, so these values are unchecked.", "cell": {"atoms": "In48 Ga24 O108", "side_Å": 13.2, "film's_density_g/cm³": 6.44}, "site": "cell 5, site 170 (InGa2), an O that was chosen at random, apart from its cell's others", "charges": [{"charge": "+1", "start": {"it_is": "a fluoride ion", "its_anions": [{"atom": "F", "its_metals_(and_how_many_O_each_has)": "Ga at 1.92 Å (4 O), In at 2.24 Å (5 O)", "Bader_charge_e": -0.79}]}, "search": "18 relaxations at neighbouring places, 14 NEBs and 15 saddles, some of which may be the same", "hops": [{"hop": "F moves to another place", "its_move_Å": 2.66, "its_metals": {"kept": "Ga", "lost": "In", "gained": "Ga"}, "from_its_site_at_the_start_and_the_end_Å": [1.0, 1.9], "an_O_ends_within_1_Å_of_where_it_was": false, "saddles_on_the_way": 3, "film's_change": {"furthest_move": "F by 2.66 Å", "move_over_0.5_Å": "1 F, 1 O and 1 In", "bonds_broken": "1 In–O and 2 Ga–O", "bonds_made": "1 In–O and 1 Ga–O"}, "saddle": {"its_unstable_mode_moves_most": "F", "its_anions": [{"atom": "F", "its_metals_(and_how_many_O_each_has)": "In at 2.11 Å (5 O)", "Bader_charge_e": -0.8}], "atoms_within_3.5_Å_of_the_moving_F_xyz": "F 0.00 0.00 0.00; In 1.83 -0.34 1.00; Ga -0.26 1.14 -2.12; Ga -1.38 -1.77 -0.96; O -1.48 -0.19 -2.02; Ga -1.23 0.14 2.26; O 0.39 -0.63 2.53; O -2.33 1.02 1.03; O 1.45 0.44 -2.31; O 1.63 -2.41 0.31; O -0.49 2.74 -1.28; O -0.06 -2.50 -2.14; O -1.75 -2.81 0.59; In -1.75 2.98 0.34", "imaginary_wavenumber_cm⁻¹": 108}, "end": {"it_is": "a fluoride ion", "its_anions": [{"atom": "F", "its_metals_(and_how_many_O_each_has)": "Ga at 1.86 Å (4 O), Ga at 2.11 Å (4 O)", "Bader_charge_e": -0.8}]}, "end_over_the_start_eV": {"r²SCAN": 0.89, "HSE06": 0.84, "DD-PBE0": 0.83, "HISS": 0.75}, "barrier_eV": {"r²SCAN": 1.11, "HSE06": 1.12, "DD-PBE0": 1.12, "HISS": 1.1, "HSE06, relaxed": 1.15}, "barrier's_range_across_methods": {"eV": 0.04, "percent_of_their_mean": 4}, "zero-point_change_eV": -0.02, "other_saddles_that_slow_it": [{"over_r²SCAN's_highest_eV": {"r²SCAN": -0.11, "HSE06": -0.12, "DD-PBE0": -0.12, "HISS": -0.09}, "imaginary_wavenumber_cm⁻¹": 78, "zero-point_change_eV": -0.02, "prefactor_THz": {"100 °C": 32.0, "250 °C": 32.0, "400 °C": 31.0}}], "rates": {"100 °C": {"prefactor_THz": 97.0, "log10_of_the_rate_per_second": {"r²SCAN": -1.1, "HSE06": -1.2, "DD-PBE0": -1.2, "HISS": -1.0, "HSE06, relaxed": -1.5}, "range_in_decades": 0.6}, "250 °C": {"prefactor_THz": 100.0, "log10_of_the_rate_per_second": {"r²SCAN": 3.2, "HSE06": 3.1, "DD-PBE0": 3.1, "HISS": 3.2, "HSE06, relaxed": 2.9}, "range_in_decades": 0.4}, "400 °C": {"prefactor_THz": 100.0, "log10_of_the_rate_per_second": {"r²SCAN": 5.5, "HSE06": 5.4, "DD-PBE0": 5.5, "HISS": 5.5, "HSE06, relaxed": 5.3}, "range_in_decades": 0.3}}, "notes": ["At the end, relaxing in HSE06 led to another structure, with a move of 1.6 Å, so that has no value.", "Its rates count the other saddle given too, while the barrier and the prefactor beside them are those of r²SCAN's highest alone. A height over it is from single points at both saddles, as the search left them, with spin tested only at a narrow gap. Relaxed HSE06 takes HSE06's."]}], "barriers_of_the_other_hops_that_were_found,_in_r²SCAN_at_the_lower_cutoff_eV": [2.1, 2.21, 2.27, 3.01]}], "note_on_the_runs": "A run of rough relaxations has up to four, with the time of all and the steps of the longest.", "run_times": ["rough r²SCAN relaxations of a search, in our DFT code, 5 runs (180 atoms): 609 to 1,886 s each on 4 vCPUs (AMD EPYC, AMD EPYC 9755, Intel Xeon).", "rough r²SCAN bands, with their saddles and descents, in our DFT code, 14 runs (180 atoms): 165 to 8,927 s each on 4 vCPUs (AMD EPYC, AMD EPYC 9755, Intel Xeon).", "r²SCAN saddle search and single point, in our DFT code (180 atoms): 430 s on 8 vCPUs (AMD EPYC 9755).", "single points in HSE06, DD-PBE0, HISS, with the search for lower states, in our DFT code, 2 runs (180 atoms): 41 to 46 s each on one H100.", "HSE06 saddle search and single point, in our DFT code (180 atoms): 32 s on one H100.", "r²SCAN relaxation and single point, in our DFT code (180 atoms): 305 s on 8 vCPUs (AMD EPYC 9755).", "HSE06 relaxation and single point, in our DFT code (180 atoms): 26 s on one H100.", "the whole cell's rough r²SCAN force constants, by finite differences, in our DFT code, 3 runs (180 atoms): 233 to 255 s each on one H100.", "single points in r²SCAN, HSE06, DD-PBE0, HISS, with the search for lower states, in our DFT code, 2 runs (180 atoms): 48 to 55 s each on one H100."]}